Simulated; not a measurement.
{"material": "amorphous Ge₁₄As₁₀Se₇₆", "family": "chalcogenide glasses", "design": {"Ge": 14, "As": 10, "Sb": 0, "Si": 0, "Ga": 0, "chalcogens": {"Se": 100}}, "nominal_atomic_percent": {"Ge": 14, "As": 10, "Se": 76.0}, "method": "One small cell of this glass, which a learned potential quenched from the melt. r²SCAN-D3 in the DFT code relaxed the atoms without spin, in a cell whose volume the potential had set, and HSE06 was run on the result. A gap lies between a cell's highest filled and lowest empty levels at Γ. The gap without tail states leaves about four orbitals per hundred atoms out of each band. The formation energy is from the elements' crystals, with no correction. The quench is many orders of magnitude faster than any real melt's, and the glass has no hydrogen or pores, so a deposited film may be denser or lighter. This composition may crystallise or unmix when it is really melted. In tests r²SCAN-D3 lowered the potential's resting cells by 20 to 75 meV/atom, so the potential's structures are approximate.", "check_against_measurements": "None of these values has been checked against measurements.", "atoms_in_the_cell": {"As": 8, "Ge": 11, "Se": 60}, "shows_crystalline_order": false, "formation_energy_ev_per_atom": -0.06, "r2scan_gap_ev": 0.376, "r2scan_gap_without_tail_states_ev": 1.597, "hse06_gap_ev": 0.608, "hse06_gap_without_tail_states_ev": 2.168, "relaxation": {"converged": true, "steps": 25, "energy_change_ev": -2.633, "largest_force_left_ev_per_angstrom": 0.044}, "structure_from_the_learned_potential": {"cubic_cell_side_angstrom": 13.586, "positions_angstrom": {"As": [[1.988, 6.144, 0.638], [9.183, 8.657, 3.051], [11.105, 2.407, 13.256], [4.136, 8.926, 7.588], [1.554, 9.035, 4.236], [5.75, 12.441, 10.733], [5.491, 0.406, 12.71], [11.6, 0.599, 4.103]], "Ge": [[12.524, 4.201, 6.656], [0.545, 3.232, 12.757], [8.482, 6.696, 0.39], [4.341, 11.06, 5.156], [1.832, 3.523, 5.296], [5.354, 0.018, 2.661], [12.159, 9.311, 5.465], [9.163, 11.442, 9.812], [3.118, 2.151, 10.659], [12.491, 10.911, 10.795], [8.809, 1.144, 2.487]], "Se": [[2.494, 5.778, 5.77], [11.475, 12.414, 2.417], [3.198, 0.973, 3.149], [5.488, 4.66, 13.378], [9.751, 2.637, 11.056], [3.909, 11.332, 7.47], [2.245, 8.838, 11.864], [10.778, 7.429, 6.016], [11.451, 2.509, 9.479], [5.36, 12.209, 0.737], [8.746, 8.433, 5.414], [0.434, 3.563, 3.357], [12.209, 4.538, 13.141], [3.846, 2.265, 5.015], [0.702, 9.329, 6.498], [6.865, 9.096, 2.512], [6.151, 5.456, 7.531], [5.332, 5.131, 2.133], [10.253, 2.952, 1.95], [6.826, 0.409, 9.231], [12.497, 12.797, 5.899], [6.835, 8.428, 0.271], [4.997, 3.473, 8.059], [2.404, 11.282, 3.79], [9.431, 12.77, 1.285], [3.611, 6.69, 2.369], [9.562, 9.145, 9.318], [6.626, 1.978, 2.222], [6.11, 6.682, 9.542], [7.727, 11.51, 11.716], [0.83, 13.493, 9.157], [7.788, 4.707, 12.861], [1.155, 11.741, 0.22], [3.018, 0.711, 8.758], [3.314, 6.775, 12.293], [6.203, 12.43, 4.55], [12.361, 10.637, 13.182], [5.044, 3.548, 10.446], [9.158, 6.281, 2.611], [6.304, 8.878, 8.718], [12.928, 9.253, 3.218], [2.338, 9.801, 0.466], [13.133, 6.115, 7.951], [10.454, 3.47, 7.556], [11.143, 12.712, 10.116], [10.814, 11.187, 6.081], [8.052, 12.442, 7.949], [11.901, 8.961, 9.552], [2.411, 3.776, 0.527], [1.881, 5.82, 8.038], [1.175, 11.379, 10.153], [4.894, 8.75, 5.279], [1.238, 3.577, 10.532], [3.095, 0.681, 12.529], [13.223, 1.084, 13.209], [0.511, 2.482, 6.942], [10.507, 7.442, 12.931], [9.29, 0.648, 4.753], [12.279, 4.803, 4.358], [10.076, 9.739, 13.156]]}}, "structure_relaxed_by_dft": {"cubic_cell_side_angstrom": 13.586, "positions_angstrom": {"As": [[1.665, 6.108, 0.697], [8.706, 9.038, 3.204], [10.885, 2.303, 13.453], [4.181, 9.028, 7.841], [1.568, 8.894, 4.267], [5.93, 12.561, 10.731], [5.413, 0.512, 12.657], [11.687, 0.608, 4.117]], "Ge": [[12.417, 4.214, 6.593], [0.292, 3.171, 12.749], [8.569, 6.956, 0.401], [4.349, 10.896, 5.111], [1.763, 3.612, 4.958], [5.385, 13.53, 2.573], [12.179, 9.331, 5.487], [9.434, 11.574, 10.023], [2.855, 2.004, 10.49], [12.817, 10.917, 10.99], [8.952, 1.205, 2.554]], "Se": [[2.545, 5.684, 5.876], [11.534, 12.372, 2.525], [3.217, 0.909, 2.798], [5.683, 4.758, 13.36], [8.901, 2.254, 10.32], [4.123, 11.386, 7.428], [2.873, 8.734, 11.817], [10.693, 7.522, 6.049], [10.546, 1.982, 8.828], [5.279, 12.231, 0.595], [8.629, 8.574, 5.621], [0.286, 4.011, 3.144], [11.953, 4.5, 12.953], [3.77, 2.413, 4.563], [0.712, 9.23, 6.522], [6.388, 8.445, 2.778], [6.979, 5.494, 8.972], [4.931, 4.688, 2.034], [10.372, 3.035, 2.111], [6.94, 0.614, 9.247], [12.505, 12.807, 5.908], [6.724, 8.466, 0.46], [5.137, 4.22, 8.349], [2.465, 11.114, 3.733], [9.817, 13.112, 1.061], [3.586, 6.581, 2.19], [9.852, 9.411, 9.178], [6.721, 1.866, 2.171], [6.093, 7.219, 10.31], [7.882, 11.494, 11.816], [0.908, 13.172, 8.741], [8.009, 4.682, 13.444], [1.498, 11.325, 0.256], [2.962, 0.666, 8.545], [2.672, 6.378, 12.118], [6.184, 12.283, 4.428], [12.879, 10.425, 13.323], [4.948, 3.168, 10.505], [9.641, 6.924, 2.518], [6.281, 9.146, 9.009], [12.979, 9.238, 3.247], [2.879, 9.465, 0.494], [13.128, 5.867, 8.159], [10.179, 3.585, 7.058], [11.375, 12.786, 10.609], [10.826, 11.193, 6.071], [8.349, 12.689, 8.144], [12.199, 9.302, 9.34], [2.241, 3.789, 0.382], [1.854, 5.41, 8.102], [1.447, 11.297, 10.14], [4.804, 8.581, 5.504], [0.809, 3.158, 10.436], [2.996, 0.655, 12.422], [13.02, 1.14, 13.583], [0.387, 2.447, 6.539], [9.907, 7.72, 12.21], [9.346, 0.618, 4.771], [12.397, 5.324, 4.461], [10.17, 9.898, 12.961]]}}, "run_times": ["a learned potential's quench at 0.5 K/ps in LAMMPS, 4 melts to a run, 4 runs (400 atoms): 5,245 to 5,410 s each on 4 vCPUs (AMD EPYC).", "a learned potential's quench of 6 small cells in LAMMPS (79 atoms): 236 s on 4 vCPUs (AMD EPYC).", "r²SCAN-D3 relaxation, 6 runs (79 to 80 atoms): 160 to 653 s each on 16 vCPUs (AMD EPYC).", "r²SCAN-D3 single point, 6 runs (79 to 80 atoms): 10 to 27 s each on 16 vCPUs (AMD EPYC, Intel Xeon).", "HSE06 single point, 6 runs (79 to 80 atoms): 29 to 38 s each on 16 vCPUs (AMD EPYC, Intel Xeon)."]}